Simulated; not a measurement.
{"formula": "Y2Ni4InSn3", "space_group": "P-4m2", "property": "orbital make-up of the electronic states", "method": {"name": "r²SCAN, with Löwdin's projections of the states", "program": "our DFT code", "known_error": "In our tests on 61 crystals, our DFT code and VASP agreed within 0.05 eV on a centre and 1 point on a share nine times in ten, but another choice of orbitals often changes a share by 10 to 60% of itself, and typically moves a centre by 0.1 eV, or by 0.3 for an early metal's d and 0.7 for a metal's p."}, "notes": ["Our DFT code projects the states on free atoms' orbitals, made orthogonal by Löwdin's method, and our own script averages over energy, so counts and shares are approximate.", "A shell's centre is the mean energy of the middle 80% of its filled states, over all its element's atoms, and its marks are the means around their 10% and 90% points. Its count includes its share of the bonds, so a formally empty shell has one too.", "Energies are from the Fermi level, and states are counted down to −12 eV, or −17 for Y 4d, In 5s, In 5p, Sn 5s and Sn 5p. A shell may have gaps between its marks, so its centre is a mean and needn't be a level. Weight in a distant band can pull a mark far out, and the centre too.", "Densities of states are of both spins, and are converged to about 5%, except beside narrow peaks and in dips. Those at the Fermi level are averaged over about 0.1 eV, so beside a steep edge they take in its tail.", "The rest of the states lies in shells that aren't named, such as most elements' outer s, or in no orbital, as between the atoms. Most metals' empty p shells aren't projected on, so their neighbours' counts and shares take in part of that weight.", "The d shell of Y is wide enough to take in part of the neighbours' states, so its weight in the filled states and at the Fermi level can be too high.", "These states are calculated without spin–orbit coupling, which would split In 5p and Sn 5p."], "values": {"filled_shells": {"Y 4d": {"electrons_per_atom": 2.1, "centre_eV": -2.28, "lower_mark_eV": -6.7, "upper_mark_eV": -0.3}, "Ni 3d": {"electrons_per_atom": 9.0, "centre_eV": -1.75, "lower_mark_eV": -2.9, "upper_mark_eV": -0.8}, "In 5s": {"electrons_per_atom": 1.2, "centre_eV": -6.12, "lower_mark_eV": -9.5, "upper_mark_eV": -2.4}, "In 5p": {"electrons_per_atom": 2.3, "centre_eV": -3.36, "lower_mark_eV": -8.4, "upper_mark_eV": -0.6}, "Sn 5s": {"electrons_per_atom": 1.4, "centre_eV": -7.99, "lower_mark_eV": -9.6, "upper_mark_eV": -3.9}, "Sn 5p": {"electrons_per_atom": 3.1, "centre_eV": -3.14, "lower_mark_eV": -5.5, "upper_mark_eV": -0.8}}, "states_at_the_fermi_level_per_eV_per_atom": 0.6, "mean_states_per_eV_per_atom_in_ranges_from_the_fermi_level": {"−1.5 to 0 eV": 1.04, "−0.3 to 0 eV": 0.65, "0 to 0.3 eV": 0.52, "0 to 1.5 eV": 0.39}, "shares_at_the_fermi_level_percent": {"Ni 3d": 41, "Y 4d": 26, "Sn 5p": 19, "In 5p": 6, "Sn 5s": 2, "In 5s": 1, "the rest": 6}, "states_at_the_fermi_level_per_eV_per_atom_of_its_element": {"Y 4d": 0.76, "Ni 3d": 0.61, "In 5s": 0.038, "In 5p": 0.34, "Sn 5s": 0.034, "Sn 5p": 0.37}}, "structure": {"cell": {"a": 4.328, "c": 10.182}, "sites": [["Y", "2g", 0, 0.5, 0.2385], ["Ni", "1a", 0, 0, 0], ["Ni", "1b", 0.5, 0.5, 0], ["Ni", "2g", 0, 0.5, 0.6339], ["In", "1c", 0.5, 0.5, 0.5], ["Sn", "1d", 0, 0, 0.5], ["Sn", "2g", 0, 0.5, 0.8739]], "relaxed_in": "r²SCAN", "starting_structure": "a guess, made by putting other elements into a known structure and scaling its cell"}, "ground_state": {"method": "r²SCAN", "program": "our DFT code", "energy_above_hull_meV_per_atom": 35, "magnetic_order": "none"}, "notes_on_the_results": {"notes": ["Within 1.5 eV of the Fermi level the density of states, per eV and atom and averaged over about 0.1 eV, is highest (3.94) at the lower end of that range. Within 1.5 eV of the Fermi level it is lowest (0.26) at the upper end of that range."]}, "run_times": {"this_property": ["Our DFT code, r²SCAN single point with density of states (10 atoms, 256 k-points, 1,575-point k-mesh for the density of states): 39 s on 16 vCPUs (AMD EPYC)."]}}